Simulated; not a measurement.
{"reaction": "NiCl2 + (CH3)3CNH2 → Ni((CH3)3CNH)Cl + HCl", "what": "Protolysis in the gas: the (CH3)3CNH of (CH3)3CNH2 takes the place of Cl on Ni, and that leaves with its H.", "about": "One reaction of two uncharged molecules in the gas. The first is a precursor for atomic layer or chemical vapour deposition, a fragment of one or the product of its earlier exchanges, and the other a co-reactant, etchant, by-product or radical that it may meet. Such reactions run where doses overlap, and are only analogues of those on a surface. The reaction was listed by rule, so the same pair may react faster in another way, and its molecules may never have been made. Each is taken as a monomer, though some, such as BH3 and many of Al's, dimerise. Formulas show which atoms are joined, and no multiple bonds.", "method": {"program": "PySCF 2.15.1, in Gaussian basis sets with density fitting. Elements beyond Kr have scalar-relativistic core potentials, and lighter ones no relativity.", "search": "The learned potential OrbMol-v2 searched each molecule's shapes, conformers and spins. It sought the path from random guesses with the bonds half made, and by drawing the free molecules together, and followed each saddle down on both sides. Isomers of one complex are taken to interconvert freely.", "structures": "The lowest few forms of each molecule and the lowest path's saddles were relaxed in ωB97X-D3(BJ), in def2-TZVP with def2-SVP on C and H. So were that path's intermediates, and the reactants' complex and the deepest one where the potential binds them by over 34 kJ/mol, in one whole spin. That functional also gave the harmonic vibrations (by finite differences), the dipoles, the Mayer bond orders and the Hirshfeld charges, whose free atoms are spherical, spin-restricted Hartree–Fock ones.", "energies": "Single points on those structures in def2-TZVPD, with no counterpoise correction. ωB97M-V is the main method, and each molecule has the spin that is lowest in it. Open shells are unrestricted, and so is a singlet saddle, pair's complex or molecule with a partly filled d shell, where ωB97X-D3(BJ) finds that lower. Those states were tested for stability only in that functional, from which the others start. The d⁰ molecules of Cr, Ru and Os were tested too, unless a doubt says otherwise, but are taken as open shells only where all four functionals prefer that by 8 kJ/mol or more, since exact exchange favours it. Other singlet molecules are restricted and untested. r²SCAN has no exact exchange, and usually puts barriers too low. Spin–orbit coupling is left out, but for the levels of free O, OH and halogen atoms, which are from separate first-order PBE0 runs in our DFT code.", "thermal_terms": "Ideal gases at 1 bar, of rigid rotors with unscaled harmonic vibrations, each in one conformer. The entropy of modes under about 100 cm⁻¹ is damped by Grimme's formula. All the methods share these terms.", "rates": "Transition-state theory from the free reactants over each saddle, with Eckart's tunnelling. That is in series with their meeting, as hard spheres 5 Å across, and with the products' parting, by detailed balance with such a meeting (or for a single product, with its falling apart at kT/h). They're forward rates, in the limit of high pressure, with any complex in a steady state. An error of 10 kJ/mol changes one eightfold at 300 °C. The shared entropies' error can be tenfold too, and isn't in the spread."}, "known_errors": ["Against measurements on small molecules, ωB97M-V missed three of our five marks. Its reaction enthalpies are off by 7 kJ/mol on average (8%) in 27 cases with no transition metal, which passed, and by 20 (24%) in 14 with one, which missed. Its 16 rates of abstraction are off threefold on average, which passed. Its 12 other rates are off twentyfold, and their changes between like cases by 106%, which missed. The worst are its only two of transition metals: Ti(NMe2)4 with NH3 is ten million times too slow, for no known reason, and Fe(CO)4 with H2, which changes spin, 20,000 times too fast. Its 20 activation energies are off by 7 kJ/mol (42%), which missed. In that order CCSD(T), which lacks that Ti case, is off by 6%, 16%, elevenfold, eightfold and 21%. Four more cases have no calculated rate. Nearly all the rates are of silanes and germanes, and none is of Mo, W, Ru, Rh or Ir, nor of an exchange between centres, a silylation, an addition to an oxo or a transfer of O.", "In 47 random cases with a rate, most of them small, a separate search from other random starts gave one over ten times higher in 1 (2%), by 300,000 times, and over ten times lower in 2.", "DFT refines only the potential's lowest saddle for a stage, unless that fails. "], "molecules": {"NiCl2": {"spin": "triplet", "reacting_bonds": ["Ni–Cl 2.07 Å, order 1.15"], "charges_e": ["Ni +0.41"], "dipole_D": 0.01, "symmetry_number": 2}, "(CH3)3CNH2": {"spin": "singlet", "reacting_bonds": ["H–N 1.02 Å, order 0.99"], "dipole_D": 1.29, "symmetry_number": 1}, "Ni((CH3)3CNH)Cl": {"spin": "triplet", "other_spins_over_it_kJ_mol": {"singlet, as one determinant that mixes spins (⟨S²⟩ is 1.01 in ωB97M-V), so the pure spin's gap can be twice this": {"ωB97M-V": 45.5, "PW6B95-D3(BJ)": 37.6, "PBE0-D3(BJ)": 39.4, "r²SCAN-D4": 40.0}}, "reacting_bonds": ["Ni–N 1.77 Å, order 1.08"], "charges_e": ["Ni +0.34"], "dipole_D": 5.24, "symmetry_number": 1}, "HCl": {"spin": "singlet", "reacting_bonds": ["H–Cl 1.28 Å, order 0.99"], "dipole_D": 1.26, "symmetry_number": 1}}, "reaction_enthalpy_at_298_K_kJ_mol": {"ωB97M-V": 61.3, "PW6B95-D3(BJ)": 57.5, "PBE0-D3(BJ)": 56.0, "r²SCAN-D4": 54.6, "range": "6.7 kJ/mol, 12% of their mean size", "signs": "agree"}, "of_which_zero_point_kJ_mol": -14.1, "reaction_entropy_at_298_K_J_mol_K": -4.0, "ωB97M-V_reaction_free_energy_at_1_bar_kJ_mol": {"100 °C": 63.1, "200 °C": 63.8, "300 °C": 64.5, "400 °C": 65.1}, "paths": [{"whole_spin": "triplet", "tries": 80, "path": "The lowest found. A lower one may exist.", "stages": [{"no_barrier": "On the potential the free products can fall together into the reactants' complex with no barrier. ωB97X-D3(BJ) single points at 21 places on that approach, from +4 to -225 kJ/mol over those molecules in their lowest spins, show none over 4 kJ/mol, though one between two of them wouldn't show, and that functional and basis tend to bind more than ωB97M-V does."}], "lowest_complexes_found": [{"what": "the reactants' complex", "enthalpy_over_the_free_reactants_at_298_K_kJ_mol": {"ωB97M-V": -141.7, "PW6B95-D3(BJ)": -136.5, "PBE0-D3(BJ)": -143.0, "r²SCAN-D4": -140.9, "range": "6.5 kJ/mol, 5% of their mean size", "signs": "agree"}, "entropy_at_298_K_J_mol_K": -138.8, "parting": ["Ni–Cl 2.15 Å, order 0.94", "H–N 1.02 Å, order 0.96"], "forming": ["Ni–N 2.03 Å, order 0.50", "H–Cl 2.88 Å, order 0.03"], "charge_on_the_first_reactants_atoms_e": -0.31, "spin_on_them": 1.91}]}], "rates": {"no_saddle": "The methods enter only by the reaction's free energy, so their agreement says nothing of the rate's error.", "°C": [100, 200, 300, 400], "log10_rate_constant_cm3_per_molecule_and_s": {"ωB97M-V": [-18.2, -16.4, -15.2, -14.3], "PW6B95-D3(BJ)": [-17.7, -16.0, -14.8, -14.0], "PBE0-D3(BJ)": [-17.5, -15.8, -14.7, -13.9], "r²SCAN-D4": [-17.3, -15.6, -14.6, -13.8], "range": [0.9, 0.8, 0.6, 0.5]}, "ωB97M-V_log10_chance_per_collision": [-8.7, -6.9, -5.8, -5.0], "ωB97M-V_limited_at_300_°C_by": "the products' parting, so this is only a ceiling, and the need to line up can make the real rate far lower"}, "doubts": ["Some of these results are doubtful; see the notes after them."], "notes_on_the_results": {"doubts": ["At 100 °C and 1 bar a complex's free energy in ωB97M-V is 89 kJ/mol under both the free reactants' and the products'. So once collisions have cooled it the pair can be held there, and the products may come far more slowly than this rate, which counts only free reactants."]}, "run_times": ["search over shapes, conformers and spins, with the learned potential OrbMol-v2, 4 runs (2 to 17 atoms): 10 to 34 s each on 4 vCPUs (AMD EPYC, Intel Xeon).", "ωB97X-D3(BJ) relaxations and vibrations, and single points in four functionals, in PySCF (3 atoms): 596 s on 16 vCPUs (AMD EPYC).", "ωB97X-D3(BJ) relaxations and vibrations, and single points in four functionals, in PySCF, 2 runs (2 to 16 atoms): 8 to 340 s each on 4 vCPUs (AMD EPYC).", "ωB97X-D3(BJ) relaxations and vibrations, and single points in four functionals, in PySCF (17 atoms): 4,232 s on 8 vCPUs (Intel Xeon).", "search for a reaction's path, with the learned potential OrbMol-v2 (19 atoms): 347 s on 16 vCPUs (Intel Xeon).", "ωB97X-D3(BJ) single points along a path, in PySCF (19 atoms): 6,189 s on 8 vCPUs (Intel Xeon).", "ωB97X-D3(BJ) relaxation of a complex, its vibrations, and single points in four functionals, in PySCF (19 atoms): 6,020 s on 8 vCPUs (Intel Xeon).", "CCSD(T) in a triple-zeta basis, and MP2 in that and a quadruple-zeta one, in PySCF (3 atoms): 410 s on 8 vCPUs (AMD EPYC).", "CCSD(T) in a triple-zeta basis, and MP2 in that and a quadruple-zeta one, in PySCF (16 atoms): 439 s on 16 vCPUs (AMD EPYC).", "CCSD(T) in PySCF, with no result as it passed its time limit: 24,004 s on 32 vCPUs (Intel Xeon).", "CCSD(T) in PySCF, with no result as it passed its time limit: 24,004 s on 60 vCPUs (Intel Xeon).", "CCSD(T) in a triple-zeta basis, and MP2 in that and a quadruple-zeta one, in PySCF (2 atoms): 4 s on 4 vCPUs (AMD EPYC)."]}